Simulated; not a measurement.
{"formula": "SrSc4", "space_group": "I4/mmm", "property": "a calculation that gave no result", "of": {"calculation": "magnetocrystalline anisotropy", "settings": {"functional": "r2SCAN", "self-consistent": false}}, "method": {"name": "magnetocrystalline anisotropy, for the crystal as relaxed in r²SCAN", "program": "dft"}, "notes": ["The remaining notes are on the crystal's structure and ground state.", "r²SCAN can give a metal moments that are too large, or that the real one lacks, and can choose the wrong order."], "caution": "The crystal's structure or ground state is in some doubt; see the notes after the results.", "structure": {"cell": {"a": 3.534, "c": 23.735}, "sites": [["Sc", "4e", 0, 0, 0.2081], ["Sc", "4e", 0, 0, 0.3747], ["Sr", "2a", 0, 0, 0]], "relaxed_in": "r²SCAN", "starting_structure": "a guess, made by putting other elements into a known structure and scaling its cell"}, "ground_state": {"method": "r²SCAN", "program": "dft", "energy_above_hull_meV_per_atom": 170, "magnetic_order": "antiferromagnetic"}, "notes_on_the_results": {"notes": ["The anisotropy is not settled, since the spins' response to spin–orbit coupling could not be solved.", "The remaining notes are on the crystal's structure and ground state.", "The crystal's relaxation moved far from the starting structure."]}, "run_times": {"this_calculation": ["r²SCAN single point with force-theorem magnetic anisotropy, stopped by an error (10 atoms, 162 k-points, spin-polarised): 60 s on 16 vCPUs (AMD EPYC)."]}}